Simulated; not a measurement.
{"formula": "Sb16S3", "space_group": "R-3m", "property": "Bader charges", "method": {"name": "r²SCAN+rVV10, with Bader's analysis of the density", "program": "our DFT code", "known_error": "In our tests on over 100 crystals, our DFT code's and VASP's mean charges of an element differed by 0.01 e in the median, and by about 0.3 e at most, in perchlorates, where our DFT code's match a calculation with all the electrons."}, "notes": ["Sites are numbered by element in the order of the structure's list, and are given only where an element's atoms differ by 0.05 e or more.", "A Bader charge is not an oxidation state: in a salt it's usually smaller, and in an alloy it also counts how the atoms share the space.", "Our own script averages the atoms' charges, and gives any maximum of the density on a bond between two like atoms of a non-metal or metalloid to those atoms.", "Electrons between the atoms, as in an electride, count as an atom's unless the density has a maximum there.", "The values leave out spin–orbit coupling."], "structure": {"cell": {"a": 4.232, "c": 106.214}, "sites": [["Sb", "6c", 0, 0, 0.0484], ["Sb", "6c", 0, 0, 0.1004], ["Sb", "6c", 0, 0, 0.1594], ["Sb", "6c", 0, 0, 0.2107], ["Sb", "6c", 0, 0, 0.2703], ["Sb", "6c", 0, 0, 0.3183], ["Sb", "6c", 0, 0, 0.4191], ["Sb", "6c", 0, 0, 0.4706], ["S", "3a", 0, 0, 0], ["S", "6c", 0, 0, 0.3603]], "relaxed_in": "r²SCAN+rVV10", "starting_structure": "a guess, made by putting other elements into another crystal's structure, and relaxing or resizing it with learned potentials"}, "values": {"mean_charges_e": {"Sb": 0.16, "S": -0.85}, "charges_of_unlike_sites_e": {"Sb1": 0.19, "Sb2": -0.02, "Sb3": 0.0, "Sb4": 0.01, "Sb5": -0.06, "Sb6": 1.12, "Sb7": 0.03, "Sb8": -0.01, "S1": -0.9, "S2": -0.83}, "mean_basin_volumes_Å3": {"Sb": 29.5, "S": 25.7}}, "ground_state": {"method": "r²SCAN+rVV10", "program": "our DFT code", "energy_above_hull_meV_per_atom": 41, "magnetic_order": "none"}, "run_times": {"this_property": ["Our DFT code, r²SCAN+rVV10 single point with Bader charges (19 atoms, 196 k-points): 23 s on 16 vCPUs (AMD EPYC)."]}}